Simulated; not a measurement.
{"property": "nucleation of a metal on a surface: a small cluster, flat against heaped", "metal": "Mg", "atoms": 2, "substrate": "Si(111), with one H on each top Si atom", "series": ["Mg clusters on Si(111), with one H on each top Si atom, by the number of atoms", "Clusters of 2 atoms on Si(111), with one H on each top Si atom, by the metal", "Clusters of 2 Mg atoms, by the substrate"], "slab": "The slab was cut from the bulk crystal, with 3 bilayers and an H-capped back. The lowest bilayer and its H are held. Its cell has 72 atoms.", "method": "Plane-wave PAW DFT, with a dipole correction, a 2×2 k-mesh and 0.03 eV of Gaussian smearing, from which the energies are extrapolated to none. r²SCAN+rVV10 (cutoff 510 eV) chose the structures. PBEsol (510 eV) and rev-vdW-DF2 (510 eV) relaxed those again wherever they give a value, with no wider search. All are on r²SCAN+rVV10's lattice. HSE06+D3(BJ) (510 eV) gives single points on r²SCAN+rVV10's structures. In the DFT code each final energy had a search for lower electronic states with collinear spins, which doesn't try every magnetic order. There is no spin–orbit, zero-point or thermal term, and no vibrations were calculated. The free atom is in each method's lowest state, which needn't be the real atom's.", "search": "The learned potentials PET-MAD-S v1.6.0 and PET-OMat-S v1.0.0 (with D3) and a third one relaxed 350 random, grown and altered starts, and any that split or came within 4.3 Å of its periodic image was dropped. r²SCAN+rVV10 at 450 eV on a 1×1 k-mesh shifted off Γ began to relax 12 of their low structures, and went on with 8, of which 3 had the full settings. A potential also chose some of the relaxations' steps, but every structure here ends on DFT's own forces (at most 0.06 eV/Å, or 0.08 in the other relaxed methods).", "definitions": "A cluster is heaped if an atom sits on top of others, or stands over 1.2 Å above one and clearly further from the slab, so an upright one counts. Any other is called flat, and can be tilted, puckered or even three-dimensional. Either may be a saddle. One under which a bond of the slab has parted counts apart, as reacted. Reactions, alloying and defects weren't searched for. But for their difference, the energies are of the lower of flat and heaped, and a positive binding is a gain.", "known_errors": "This method missed our own marks against measurements. In r²SCAN+rVV10, dimers' binding on metals had a median error of 47% (0.09 eV; always guessing the measured median gives 34%), too strong in 6 of 14, with the right sign in 10 of 11 changes over 0.1 eV. Lone atoms' binding, nearly all on metals, had a median error of 26% (0.53 eV; always guessing the measured median gives 15%), too strong in 21 of 26, with the right sign in 48 of 62 changes over 0.1 eV. Whether the flat cluster of six is the lower gave the observed wetting in 50 of 59 pairs, and wrongly said 'wets' in 9 and 'does not wet' in 0, while guessing that metals alone are wetted gets 50. No nitride, silica or passivated face was among these. A search of twice the effort from another seed, on 25 random pairs of this sort, ended over 0.1 eV lower for 8 of 129 structures and as much higher for 1 (by at most 1.2 eV, or 11% of that one's binding against free atoms). It found 6 forms that the first hadn't, and missed 3. With a denser mesh (and a metal one layer thicker) or a wider sheet, the binding per atom of 12 clusters of four against free atoms moved by at most 0.09 eV (2%). Heaped less flat moved by at most 0.11 eV (10% of its mean size), but for one case whose new search missed the lowest heap, by 2.0 eV.", "doubts": ["Some of these results are doubtful; see the notes after them."], "energies_eV": {"binding per atom, against lone adatoms": {"r²SCAN+rVV10": 0.11, "PBEsol": 0.15, "rev-vdW-DF2": 0.06, "HSE06+D3(BJ)": 0.12}, "binding of the last atom, against a lone adatom": {"r²SCAN+rVV10": 0.21, "PBEsol": 0.31, "rev-vdW-DF2": 0.11, "HSE06+D3(BJ)": 0.25}, "energy per atom over the bulk metal": {"r²SCAN+rVV10": 1.6, "PBEsol": 1.44, "rev-vdW-DF2": 1.18}, "binding per atom, against free atoms": {"r²SCAN+rVV10": 0.21, "PBEsol": 0.28, "rev-vdW-DF2": 0.2, "HSE06+D3(BJ)": 0.42}}, "agreement_on_the_sign": {"binding per atom, against lone adatoms": "all 4 methods agree"}, "forms_not_found": {"heaped": "Of the heaped structures that r²SCAN+rVV10 followed, 4 became flat."}, "structures_in_r²SCAN+rVV10": {"surface_cell_ang": [[11.53, 0.0], [-5.77, 9.99]], "flat": {"shape": "a line", "raised_atoms": 0, "distances_between_neighbours_ang": [3.34], "each_atom's_nearest_in_the_slab_ang": ["H 2.95, H 2.99, H 3.31", "H 2.96, H 2.97, H 3.30"], "heights_over_the_clean_slab's_highest_atom_but_H_ang": [3.61, 3.6], "largest_move_of_a_slab_atom_but_H_ang": 0.01, "bader_charge_e": 0.25, "atoms'_Hirshfeld_moments_muB": [0.0, 0.0], "moment_of_the_cell_muB": 0.0, "highest_filled_and_lowest_empty_level_on_the_mesh_from_the_vacuum_eV": [-4.11, -3.63], "binding_within_the_cluster_lifted_off_and_frozen_eV": 0.13, "binding_of_that_frozen_cluster_to_the_slab_eV": 0.3, "distance_to_its_periodic_image_ang": 8.2, "atoms_from_its_middle_ang": ["Mg -0.82 -1.45 0.00", "Mg 0.82 1.45 0.00"], "nearest_slab_atoms_ang": ["H 0.82 -2.69 -2.11", "H 2.74 0.63 -2.11", "H -1.12 0.65 -2.11", "H 0.83 3.99 -2.11", "H -3.04 -2.71 -2.11"]}}, "states_in_HSE06+D3(BJ)": {"flat": {"moment_of_the_cell_muB": 0.0, "highest_filled_and_lowest_empty_level_on_the_mesh_from_the_vacuum_eV": [-4.27, -3.49]}, "clean slab": {"band_edges_from_the_vacuum_on_a_3x3_mesh_through_Gamma_eV": [-5.15, -3.44]}}, "lone_adatom": {"binding_against_the_free_atom_eV": {"r²SCAN+rVV10": 0.11, "PBEsol": 0.12, "rev-vdW-DF2": 0.14, "HSE06+D3(BJ)": 0.3}, "in_r²SCAN+rVV10": {"each_atom's_nearest_in_the_slab_ang": ["H 3.33"], "heights_over_the_clean_slab's_highest_atom_but_H_ang": [3.97], "largest_move_of_a_slab_atom_but_H_ang": 0.01, "bader_charge_e": 0.07, "atoms'_Hirshfeld_moments_muB": [0.0], "moment_of_the_cell_muB": 0.0, "highest_filled_and_lowest_empty_level_on_the_mesh_from_the_vacuum_eV": [-4.75, -3.68]}}, "free_atom's_unpaired_electrons": {"r²SCAN+rVV10": 0.0, "PBEsol": 0.0, "rev-vdW-DF2": 0.0, "HSE06+D3(BJ)": 0.0}, "bulk_metal_cohesive_energy_eV": {"r²SCAN+rVV10": 1.82, "PBEsol": 1.72, "rev-vdW-DF2": 1.37}, "clean_slab_in_r²SCAN+rVV10": {"band_edges_from_the_vacuum_on_a_3x3_mesh_through_Gamma_eV": [-4.92, -3.63]}, "notes_on_the_results": {"doubts": ["The lone adatom is only metastable. A separate search found one that stretches or opens a bond of the surface, and is more strongly bound by 0.49 eV in r²SCAN+rVV10 (82% of its binding), 0.33 eV in PBEsol (73% of its binding) and 0.26 eV in rev-vdW-DF2 (65% of its binding)."]}, "run_times": ["relaxations with a learned potential, and not DFT, 5 runs (73 to 74 atoms): 1 to 6 s each on one shared H100.", "search for a cluster's structures on the learned potential PET-MAD-S v1.6.0, 2 runs (73 to 74 atoms): 123 to 299 s each on 8 vCPUs (AMD EPYC).", "search for a cluster's structures on the learned potential PET-OMat-S v1.0.0, 2 runs (73 to 74 atoms): 111 to 327 s each on 8 vCPUs (AMD EPYC).", "r²SCAN+rVV10 points of a first look at a cluster, in the DFT code, 5 runs (73 to 74 atoms): 34 to 95 s each on 8 vCPUs (AMD EPYC, AMD EPYC 9755, Intel Xeon).", "r²SCAN+rVV10 points of a first look at a cluster (first steps chosen on PET-MAD-S v1.6.0, corrected to them), in the DFT code, 6 runs (73 to 74 atoms): 32 to 138 s each on 8 vCPUs (AMD EPYC, AMD EPYC 9755, Intel Xeon).", "r²SCAN+rVV10 points of a first look at a cluster (first steps chosen on PET-OMat-S v1.0.0, corrected to them), in the DFT code, 7 runs (73 to 74 atoms): 31 to 249 s each on 8 vCPUs (AMD EPYC, AMD EPYC 9755, Intel Xeon).", "r²SCAN+rVV10 points that relax a cluster, in the DFT code, 2 runs (74 atoms): 16 to 20 s each on 8 vCPUs (AMD EPYC, AMD EPYC 9755).", "r²SCAN+rVV10 points that relax a cluster (first steps chosen on PET-OMat-S v1.0.0, corrected to them), in the DFT code, 3 runs (73 to 74 atoms): 32 to 158 s each on 8 vCPUs (AMD EPYC, AMD EPYC 9755).", "r²SCAN+rVV10 points that relax a cluster (first steps chosen on PET-MAD-S v1.6.0, corrected to them), in the DFT code, 3 runs (74 atoms): 76 to 371 s each on 8 vCPUs (AMD EPYC, AMD EPYC 9755).", "r²SCAN+rVV10 points that relax a cluster, with the search for lower states (first steps chosen on PET-MAD-S v1.6.0, corrected to them), in the DFT code, 3 runs (73 to 74 atoms): 126 to 914 s each on 16 vCPUs (AMD EPYC, Intel Xeon, Intel Xeon Platinum 8488C).", "r²SCAN+rVV10 points that relax a cluster, with the search for lower states (first steps chosen on PET-OMat-S v1.0.0, corrected to them), in the DFT code (74 atoms): 162 s on 16 vCPUs (Intel Xeon 6975P-C).", "PBEsol points that relax a cluster, with the search for lower states (first steps chosen on PET-MAD-S v1.6.0, corrected to them), in the DFT code (74 atoms): 136 s on 16 vCPUs (AMD EPYC 9755).", "rev-vdW-DF2 points that relax a cluster, with the search for lower states (first steps chosen on PET-MAD-S v1.6.0, corrected to them), in the DFT code (74 atoms): 88 s on 16 vCPUs (AMD EPYC).", "HSE06+D3(BJ) single point of a cluster on its slab, with the search for lower states, in the DFT code, 2 runs (73 to 74 atoms): 268 to 446 s each on 32 vCPUs (AMD EPYC, AMD EPYC 9755).", "r²SCAN+rVV10 single points of a cluster lifted off its slab, with the search for lower states, in the DFT code (2 atoms): 132 s on 8 vCPUs (Intel Xeon).", "r²SCAN+rVV10 relaxation of a clean slab (72 atoms): 62 s on 16 vCPUs (AMD EPYC).", "test of whether clusters break a slab's bonds, on the learned potential PET-MAD-S v1.6.0 (76 atoms): 115 s on 4 vCPUs (Intel Xeon).", "test of whether clusters break a slab's bonds, on the learned potential PET-OMat-S v1.0.0 (76 atoms): 62 s on 4 vCPUs (Intel Xeon).", "drawing of a cluster's random starts, 14 runs (73 to 78 atoms): 3 to 5 s each on 4 vCPUs (AMD EPYC, Intel Xeon).", "r²SCAN+rVV10 points that relax a cluster, with the search for lower states, in the DFT code (73 atoms): 259 s on 16 vCPUs (AMD EPYC).", "PBEsol relaxation of a clean slab, 2 runs (72 atoms): 11 to 63 s each on 16 vCPUs (AMD EPYC).", "PBEsol points that relax a cluster, with the search for lower states, in the DFT code (73 atoms): 130 s on 16 vCPUs (AMD EPYC 9755).", "rev-vdW-DF2 relaxation of a clean slab, 2 runs (72 atoms): 18 to 55 s each on 16 vCPUs (AMD EPYC).", "rev-vdW-DF2 points that relax a cluster, with the search for lower states, in the DFT code (73 atoms): 103 s on 16 vCPUs (Intel Xeon).", "r²SCAN+rVV10 single point of a clean slab, with the search for lower states, in the DFT code (72 atoms): 60 s on 16 vCPUs (AMD EPYC).", "r²SCAN+rVV10 states of a free atom in the DFT code (1 atoms): 47 s on 8 vCPUs (AMD EPYC).", "r²SCAN+rVV10 relaxation of a bulk metal in the DFT code (2 atoms): 13 s on 8 vCPUs (AMD EPYC).", "r²SCAN+rVV10 single point of a clean slab, for its band edges, in the DFT code (72 atoms): 10 s on one H200.", "PBEsol single point of a clean slab, with the search for lower states, in the DFT code (72 atoms): 51 s on 16 vCPUs (AMD EPYC).", "PBEsol states of a free atom in the DFT code (1 atoms): 8 s on 8 vCPUs (AMD EPYC).", "PBEsol relaxation of a bulk metal in the DFT code (2 atoms): 9 s on 8 vCPUs (AMD EPYC).", "rev-vdW-DF2 single point of a clean slab, with the search for lower states, in the DFT code (72 atoms): 53 s on 16 vCPUs (AMD EPYC).", "rev-vdW-DF2 states of a free atom in the DFT code (1 atoms): 17 s on 8 vCPUs (AMD EPYC).", "rev-vdW-DF2 relaxation of a bulk metal in the DFT code (2 atoms): 11 s on 8 vCPUs (AMD EPYC).", "HSE06+D3(BJ) single point of a clean slab, with the search for lower states, in the DFT code (72 atoms): 27 s on one H200.", "HSE06+D3(BJ) states of a free atom in the DFT code (1 atoms): 50 s on 8 vCPUs (AMD EPYC 9755).", "HSE06+D3(BJ) single point of a clean slab, for its band edges, in the DFT code (72 atoms): 11 s on one H100."]}